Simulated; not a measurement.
{"title": "Electromigration barriers: the Al interstitial in Al6Re", "crystal": {"formula": "Al6Re", "structure": "space group Cmcm", "space group": "Cmcm (63)", "r²SCAN conventional cell's edges in Å, and its angles": [7.59, 6.573, 8.999, 90.0, 90.0, 90.0]}, "method": "Plane-wave PAW DFT in our DFT code, in a periodic cell of 112 sites, at the perfect crystal's lattice at 0 K, with no spin–orbit coupling or zero-point energy. The learned potential PET-MAD proposed the starting structures, and gives none of the values. Structures and vibrations are r²SCAN's, without spin, with 0.25 eV of Gaussian smearing and k-points about 0.24 Å⁻¹ apart. Energies are single points on an interpolated mesh that is three times as fine, extrapolated from 0.15 eV of smearing to none, each with a search for lower electronic and magnetic states at 0.35 Å⁻¹. PBEsol and RPBE take those structures, scaled to their own volumes of the crystal. The smooth cutoff's middle is 420 eV in r²SCAN and 360 eV in the others. Each energy is corrected to zero pressure, by r²SCAN's stress and bulk modulus. The vibrations of the saddle of hop 2, the saddle of hop 9 and the saddle of hop 10 were run separately, in 26 minutes on an H100, and aren't among its listed runs.", "lab_check": "This method missed its lab check. The main method differed from the measured values of 12 energies of vacancies' formation and migration by 12% on average; 5 elements' activation energies of self-diffusion by 3% on average; 5 elements' diffusion coefficients at high temperatures by a factor of 6.9 on average (all too low); 7 tracers' activation energies in compounds by 27% on average (5 too high); and 4 tracers' diffusion coefficients in compounds by a factor of 110 on average (all too low). Those are in Al, Co, Cu, Mo, MoSi2, Ni2Si, Ni3Al, NiAl, TiAl and W, and we found no firm value for Ru, Rh or Ir. Only the compounds' tracers were outside our limits. Compounds were taken as exactly stoichiometric, though a slight excess of one element can move their energies by more than these misses.", "our_tests": "In r²SCAN, in five or six crystals of high symmetry, cells of over twice the size moved 24 single defects' formation energies by 2% on average (0.13 eV at most), and 10 vacancies' barriers by 2% (0.08 eV). One of those cells' 9 searches for an interstitial missed its lowest form, by 0.2 eV. Denser k-points moved such energies by under 1% on average, and prefactors by up to threefold. A second search, on another potential, repeated 20 of 20 defects' barriers, and VASP's single points differed on 13 by under 1% on average (0.04 eV at most). A search can still miss a lower form or route. ", "about": "As this defect travels it carries 1 Al atom with it. A migration barrier is the highest saddle of the lowest route found on which the defect advances without end, over the lowest form that has the same atoms, which needn't lie on that route. How much it carries depends on its number too, so the activation energy adds its formation energy, with atoms taken from or given to the bulk. That is an effective energy at 300 °C, with the chemical potentials that the bulk's single defects set at the exact composition. Rates are from classical harmonic transition-state theory, with the forms in equilibrium with each other, and are poor for barriers under about 0.15 eV. All methods use r²SCAN's vibrations of all the free atoms, in which any mode under 1.0 THz counts as that, but for a saddle's unstable one. Diffusion is that of a walk on the listed hops. A hop with no prefactor of its own takes that of r²SCAN's limiting one, and a form with no vibrations of its own takes the entropy of r²SCAN's lowest. The walk's count of parallel paths can be threefold off. The temperatures stand for a working chip, an accelerated test and the hottest step in making its wiring, at zero pressure. The current's force isn't calculated here. Lengths are in Å, volumes in Å³, charges in e and moments in μB. Bader charges are rough, and are left out where the program found their basins unstable.", "search": {"about": "The potential tried the extra atom's hops, alone and in exchange with a neighbour. The defect could have at most two further misplaced atoms or empty sites, within about 5 Å. It sought no saddle over 7 eV. r²SCAN screened the likely hops by single points, and refined the lowest routes by climbing-image elastic bands.", "on the potential": {"forms": 11, "elastic bands": 780}, "in r²SCAN": {"single points": 31, "relaxations": 9, "elastic bands": 16}}, "effective formation energy of its lowest form, eV": {"r²SCAN": 1.29, "PBEsol": 1.35, "RPBE": 1.39, "spread": "0.10 eV, or 7% of their mean size"}, "supercell": [[0.0, 13.1459, 0.0], [-7.59, 6.573, -8.9986], [-7.59, -6.573, 8.9986]], "perfect crystal, in r²SCAN": {"Al": {}, "Re": {}}, "forms, with energies over each method's lowest": [{"form": 1, "energy, eV": {"r²SCAN": 0.0, "PBEsol": 0.0, "RPBE": 0.0}, "in r²SCAN": {"parts": [{"part": "Al interstitial", "neighbours": {"Al": "1 at 2.46, 1 at 2.55, 2 at 2.63, 1 at 2.77, 1 at 2.89, 1 at 2.91", "Re": "1 at 2.53, 1 at 3.08"}}], "dumbbell": "Al and Al share Al's site, 2.62 Å apart along about ⟨1-12⟩.", "other atoms far off any site, with that distance": [["Al", 1.18], ["Al", 1.17]], "structure": {"elements, in order": "Al97Re16", "positions": [[-8.9111, 9.8504, -0.02], [-6.2642, -3.2631, 4.5033], [-6.2379, 9.8671, 0.0019], [-8.935, -3.3321, 4.4844], [-7.4771, 7.5066, 5.3922], [-7.5489, 12.2937, 0.9145], [-7.4754, -5.6309, 8.1181], [-7.6157, -0.8952, 3.6058], [-6.2128, 7.9575, 2.2437], [-8.9715, -1.3895, 6.7489], [-8.9503, 7.922, 2.1572], [-6.2264, -1.3302, 6.7481], [-8.9219, 3.266, 0.0014], [-6.2742, 3.3254, 4.5213], [-6.264, 3.208, 0.0166], [-8.9628, 3.3062, 4.4723], [-7.5327, 0.9152, 5.37], [-7.5883, 5.69, 0.8937], [-7.5311, 0.9158, 8.1297], [-7.624, 5.7312, 3.5916], [-6.2444, 1.3555, 2.366], [-8.7668, 5.5004, 6.7669], [-8.9823, 1.3811, 2.2753], [-6.1455, 5.1735, 6.7477], [-5.1371, 6.5532, -0.0068], [-10.0606, 13.1724, -4.51], [-2.4674, 6.4904, 0.018], [-5.1149, 6.581, 4.4849], [-11.3685, 10.7594, -3.6105], [-3.8093, 8.915, 0.7008], [-11.3678, 10.7574, -0.8904], [-3.8035, 9.0071, 3.5341], [-2.4231, 4.6653, 2.31], [-12.7225, 1.9593, -2.2471], [-5.18, 4.6704, 2.2763], [-10.041, 1.9475, -2.2495], [-1.3744, 9.8798, 0.0269], [-6.2635, 3.2073, -4.5143], [-13.8638, 9.8992, -0.0208], [-8.9217, 3.2703, -4.499], [-7.6725, 14.0169, -3.5688], [-7.6277, 18.8717, -8.0952], [-7.6709, 0.869, -0.9314], [-7.5871, 5.6918, -5.3952], [-6.2443, 14.5015, -6.8649], [-8.9636, 5.2277, -2.2483], [-8.982, 14.5273, -6.7721], [-6.2377, 5.1781, -2.2499], [-5.2137, 0.4117, -0.052], [-10.0498, 6.5459, -4.4996], [-2.383, 0.3947, -0.0379], [-5.1285, -0.0471, 4.4966], [-11.3818, 4.1622, -3.602], [-3.7942, 2.5145, 1.0607], [-11.3805, 4.1638, -0.8949], [-3.8092, 2.3054, 3.7091], [-2.4016, 11.1874, 2.3625], [-12.7658, 8.5323, -2.2493], [-3.8625, 11.4079, 0.0458], [-10.0072, 8.5056, -2.2506], [-1.3465, 3.2419, 0.0158], [-6.2381, 9.8644, -4.5021], [-13.8549, 3.3165, -0.0048], [-8.9109, 9.8519, -4.4789], [-7.5875, 7.4533, -3.5892], [-7.6163, 12.2526, -8.1019], [-7.5866, 7.4549, -0.9084], [-7.5463, 12.2921, -5.4108], [-6.2134, 7.9571, -6.7472], [-8.9412, 11.779, -2.2497], [-8.9501, 7.9215, -6.6567], [-6.1165, 11.7413, -2.252], [-12.7187, 6.5251, 0.003], [-9.97, 6.9651, 4.5397], [-10.0502, 6.5491, 0.0005], [-5.2139, 13.5644, -4.4457], [-3.869, 11.4139, -4.554], [-11.4001, 8.8797, 0.7924], [-3.0963, 10.3993, -2.2609], [-11.3815, 9.0871, 3.4404], [-9.9916, 4.6145, 2.1342], [-5.1694, 1.9817, -2.2477], [-12.807, 4.6054, 2.1363], [-2.4065, 1.9866, -2.2493], [-12.7051, 0.0024, 0.0158], [-10.0577, -0.0806, 4.4836], [-10.0608, 0.0281, 0.0117], [-5.1374, 6.5558, -4.491], [-3.8082, 4.1088, -3.5988], [-11.395, 2.4325, 0.9639], [-3.8082, 4.1072, -0.9009], [-11.3996, 2.3445, 3.7982], [-10.013, 11.2387, 2.1915], [-5.094, 8.4871, -2.2493], [-12.7701, 11.2431, 2.2258], [-2.2387, 8.0943, -2.2448], [-5.2162, 11.1787, 2.3591], [-7.557, -3.5245, 6.749], [-7.5798, 3.5715, 2.2601], [-7.7026, 3.0653, 6.7494], [-3.8027, 6.8539, 2.2325], [-11.3809, 12.884, -2.2489], [-7.5795, 16.7168, -6.7577], [-7.6276, 3.0238, -2.2486], [-3.8093, 0.2285, 2.1776], [-11.3903, 6.3068, -2.2495], [-7.6191, 10.1373, -6.7369], [-7.5521, 9.5886, -2.2497], [-11.3997, 6.8012, 2.3231], [-3.7479, 12.8486, -2.2501], [-11.3935, 0.2811, 2.2681], [-3.8318, 6.2052, -2.2486], [-7.6186, 10.1373, 2.2377]]}}}, {"form": 2, "energy, eV": {"r²SCAN": 0.38, "PBEsol": 0.45, "RPBE": 0.4}, "in r²SCAN": {"parts": [{"part": "Al interstitial", "neighbours": {"Al": "1 at 2.47, 1 at 2.49, 1 at 2.50, 1 at 2.60, 1 at 2.94, 1 at 3.01, 2 at 3.09", "Re": "1 at 2.61, 1 at 2.81"}}], "dumbbell": "Al and Al share Al's site, 2.49 Å apart.", "other atoms far off any site, with that distance": [["Al", 1.29], ["Al", 1.03], ["Al", 0.94], ["Al", 0.77], ["Al", 0.62]]}}, {"form": 3, "energy, eV": {"r²SCAN": 0.5, "PBEsol": 0.53, "RPBE": 0.48}, "in r²SCAN": {"parts": [{"part": "Al interstitial", "neighbours": {"Al": "1 at 2.46, 1 at 2.47, 1 at 2.53, 1 at 2.70, 2 at 2.80, 1 at 2.84", "Re": "1 at 2.64, 1 at 2.85"}}], "dumbbell": "Al and Al share Al's site, 2.53 Å apart along about ⟨100⟩.", "other atoms far off any site, with that distance": [["Al", 1.27], ["Al", 0.95], ["Al", 0.79], ["Al", 0.67]]}}, {"form": 4, "energy, eV": {"r²SCAN": 0.51, "PBEsol": 0.42, "RPBE": 0.36}, "in r²SCAN": {"parts": [{"part": "Al interstitial", "neighbours": {"Al": "1 at 2.36, 1 at 2.51, 1 at 2.53, 1 at 2.61, 1 at 2.68, 1 at 2.77, 1 at 2.89", "Re": "1 at 2.66, 1 at 2.86"}}], "dumbbell": "Al and Al share Al's site, 2.36 Å apart along about ⟨001⟩.", "other atoms far off any site, with that distance": [["Al", 1.18]]}}], "hops, with energies likewise": [{"hop": 1, "from form": 1, "to form": 1, "moves": ["Al goes 1.4 Å along about ⟨100⟩"], "saddle, eV": {"r²SCAN": 0.11, "PBEsol": 0.03, "RPBE": 0.03}}, {"hop": 2, "from form": 1, "to form": 2, "moves": ["Al goes 1.68 Å", "Al goes 0.95 Å, from Al's site to off the sites"], "saddle, eV": {"r²SCAN": 0.42, "PBEsol": 0.47, "RPBE": 0.43}, "r²SCAN Vineyard prefactor from form 1, THz": 0.2}, {"hop": 3, "from form": 1, "to form": 1, "moves": ["Al goes 1.89 Å along about ⟨1-10⟩, from off the sites to Al's site", "Al goes 1.88 Å along about ⟨110⟩, from Al's site to off the sites", "Al goes 1.41 Å, from off the sites to Al's site", "Al goes 1.39 Å, from Al's site to off the sites", "Al goes 1.03 Å along about ⟨01-1⟩, from off the sites to Al's site"], "saddle, eV": {"r²SCAN": 0.49, "PBEsol": 0.4, "RPBE": 0.35}, "r²SCAN Vineyard prefactor from form 1, THz": 1.8}, {"hop": 4, "from form": 3, "to form": 2, "moves": ["Al goes 1.0 Å, from off the sites to Al's site", "Al goes 0.99 Å along about ⟨011⟩, from Al's site to off the sites", "Al goes 0.91 Å, from Al's site to off the sites", "Al goes 0.92 Å"], "saddle, eV": {"r²SCAN": 0.54, "PBEsol": 0.55, "RPBE": 0.51}}, {"hop": 5, "from form": 1, "to form": 4, "moves": ["Al goes 1.94 Å along about ⟨110⟩, from off the sites to Al's site", "Al goes 1.73 Å along about ⟨02-1⟩, from Al's site to off the sites", "Al goes 1.55 Å, from off the sites to Al's site", "Al goes 1.22 Å along about ⟨01-1⟩, from off the sites to Al's site", "Al goes 1.19 Å, from Al's site to off the sites"], "saddle, eV": {"r²SCAN": 0.53, "PBEsol": 0.44, "RPBE": 0.39}, "note": "To within 0.15 Å, its saddle is also that of hop 6, and they share its rate in the diffusion."}, {"hop": 6, "from form": 4, "to form": 1, "moves": ["Al goes 1.61 Å", "Al goes 1.4 Å, from Al's site to off the sites", "Al goes 1.1 Å, from off the sites to Al's site", "Al goes 1.06 Å along about ⟨011⟩, from Al's site to off the sites"], "saddle, eV": {"r²SCAN": 0.53, "PBEsol": 0.44, "RPBE": 0.39}, "r²SCAN Vineyard prefactor from form 1, THz": 0.57, "note": "To within 0.15 Å, its saddle is also that of hop 5, and they share its rate in the diffusion."}, {"hop": 7, "from form": 2, "to form": 2, "moves": ["Al goes 1.01 Å", "Al goes 1.01 Å", "Al goes 0.98 Å, from off the sites to Al's site", "Al goes 0.98 Å, from Al's site to off the sites"], "saddle, eV": {"r²SCAN": 0.57, "PBEsol": 0.62, "RPBE": 0.58}}, {"hop": 8, "from form": 2, "to form": 1, "moves": ["Al goes 2.72 Å", "Al goes 2.42 Å along about ⟨-112⟩", "Al goes 1.43 Å, from off the sites to Al's site", "Al goes 1.49 Å along about ⟨01-1⟩, from Al's site to off the sites", "Al goes 1.01 Å along about ⟨01-1⟩, from off the sites to Al's site"], "saddle, eV": {"r²SCAN": 0.65, "PBEsol": 0.58, "RPBE": 0.52}, "r²SCAN Vineyard prefactor from form 1, THz": 0.34}, {"hop": 9, "from form": 4, "to form": 1, "moves": ["Al goes 2.49 Å", "Al goes 1.18 Å along about ⟨01-1⟩, from Al's site to off the sites", "Al goes 1.29 Å, from off the sites to Al's site", "Al goes 1.2 Å along about ⟨011⟩, from Al's site to off the sites"], "saddle, eV": {"r²SCAN": 0.71, "PBEsol": 0.64, "RPBE": 0.58}, "r²SCAN Vineyard prefactor from form 1, THz": 0.27, "note": "To within 0.15 Å, its saddle is also that of hop 10, and they share its rate in the diffusion."}, {"hop": 10, "from form": 1, "to form": 1, "moves": ["Al goes 3.93 Å along about ⟨21-1⟩", "Al goes 1.57 Å, from Al's site to off the sites", "Al goes 1.14 Å along about ⟨011⟩, from off the sites to Al's site", "Al goes 1.2 Å along about ⟨01-1⟩, from off the sites to Al's site", "Al swings aside and back"], "saddle, eV": {"r²SCAN": 0.71, "PBEsol": 0.64, "RPBE": 0.58}, "r²SCAN Vineyard prefactor from form 1, THz": 0.27, "note": "To within 0.15 Å, its saddle is also that of hop 9, and they share its rate in the diffusion."}], "directions": {"along a": {"the hops in one period of r²SCAN's route, each in some orientation and sense": [8, 3, 1, 2], "limiting hop": {"r²SCAN": 8, "PBEsol": 8, "RPBE": 8}, "migration barrier, eV": {"r²SCAN": 0.65, "PBEsol": 0.58, "RPBE": 0.52, "spread": "0.14 eV, or 23% of their mean size"}, "activation energy, with its formation, eV": {"r²SCAN": 1.94, "PBEsol": 1.93, "RPBE": 1.9, "spread": "0.04 eV, or 2% of their mean size"}, "r²SCAN migration volume": 3.4, "rates": {"r²SCAN unstable mode, i THz": 1.7, "r²SCAN Vineyard prefactor from form 1, in the fixed cell, THz": 0.34, "modes too soft to be harmonic, which count as 1.0 THz, with a slightly unstable one negative": [0.4], "prefactor with thermal expansion, as used, THz": 0.93, "log10 of the passages over one such saddle each way, per second, over the number of defects in the lowest form": {"100 °C": {"r²SCAN": 3.2, "PBEsol": 4.2, "RPBE": 5.0, "spread": 1.8}, "300 °C": {"r²SCAN": 6.2, "PBEsol": 6.9, "RPBE": 7.4, "spread": 1.2}, "400 °C": {"r²SCAN": 7.1, "PBEsol": 7.6, "RPBE": 8.1, "spread": 1.0}}}, "log10 of the defect's own diffusion coefficient at 300 °C, in cm²/s": {"r²SCAN": -8.2, "PBEsol": -7.6, "RPBE": -7.1}, "limiting saddle, in r²SCAN": {"moving atoms": [{"element": "Al", "off the straight line": 0.36, "neighbours": {"Al": "1 at 2.38, 1 at 2.47, 1 at 2.51, 1 at 2.61, 1 at 2.72, 1 at 3.04", "Re": "1 at 2.74, 1 at 2.77"}}, {"element": "Al", "off the straight line": 0.34, "neighbours": {"Al": "1 at 2.57, 1 at 2.66, 1 at 2.72, 1 at 2.78, 1 at 2.84, 2 at 2.90, 2 at 2.92, 1 at 2.95", "Re": "1 at 2.57"}}, {"element": "Al", "off the straight line": 0.08, "neighbours": {"Re": "1 at 2.53", "Al": "2 at 2.62, 1 at 2.64, 1 at 2.67, 1 at 2.71, 1 at 2.81, 1 at 2.96, 1 at 3.03"}}, {"element": "Al", "off the straight line": 0.09, "neighbours": {"Al": "1 at 2.50, 1 at 2.66, 1 at 2.73, 1 at 2.76, 1 at 2.79, 2 at 2.93, 2 at 2.98, 1 at 3.05", "Re": "1 at 2.51"}}, {"element": "Al", "off the straight line": 0.01, "neighbours": {"Al": "1 at 2.55, 1 at 2.66, 1 at 2.75, 1 at 2.80, 2 at 2.85, 1 at 2.89, 1 at 2.90, 1 at 3.03, 1 at 3.14", "Re": "1 at 2.57"}}], "structure": {"elements, in order": "Al97Re16", "positions": [[-6.3012, -3.344, 4.4768], [-6.3001, 9.7994, 0.003], [-8.967, -3.0773, 4.5991], [-7.6185, 7.4146, 5.5199], [-7.5146, 12.3889, 1.0246], [-7.5745, -5.6462, 8.1736], [-7.5675, -0.9115, 3.6381], [-6.2432, 7.9263, 2.2056], [-8.9623, -1.33, 6.7724], [-8.8124, 7.89, 3.1923], [-6.2291, -1.3296, 6.6995], [-8.9188, 3.4581, -0.0435], [-6.256, 3.2233, 4.506], [-6.2747, 3.3092, -0.0089], [-8.9384, 3.3684, 4.524], [-7.6103, 0.8978, 5.3893], [-7.6152, 5.7715, 1.0099], [-7.5876, 0.8743, 8.0817], [-7.4726, 5.6069, 3.7214], [-6.2168, 1.389, 2.2787], [-8.941, 5.2175, 6.8674], [-8.9671, 1.4041, 2.227], [-6.2077, 5.2112, 6.6975], [-5.1458, 6.5224, -0.005], [-10.0735, 13.282, -4.5224], [-2.4667, 6.527, 0.0112], [-5.1142, 6.6006, 4.5101], [-11.3724, 10.7255, -3.5825], [-3.8134, 8.9111, 0.8075], [-11.421, 10.6882, -0.8785], [-3.8348, 9.0192, 3.5095], [-2.4289, 4.657, 2.258], [-12.7625, 1.9022, -2.2762], [-5.1612, 4.641, 2.2407], [-10.0049, 1.9142, -2.2095], [-1.3458, 9.8638, 0.0166], [-6.2463, 3.298, -4.4993], [-13.892, 9.9032, -0.03], [-8.9338, 3.2018, -4.5303], [-7.5144, 14.0455, -3.625], [-7.5903, 18.8556, -8.0726], [-7.6352, 0.8857, -0.9178], [-7.6366, 5.6797, -5.368], [-6.2342, 14.432, -6.5581], [-8.9618, 5.2076, -2.406], [-8.9705, 14.523, -6.8047], [-6.2231, 5.2142, -2.2824], [-5.1399, 0.1072, -0.0163], [-10.0715, 6.668, -4.5129], [-2.4616, 0.0545, -0.0014], [-5.1393, 0.0305, 4.4799], [-11.4035, 4.2033, -3.706], [-3.796, 2.4476, 0.8924], [-11.4795, 4.0803, -1.0512], [-3.8062, 2.4318, 3.5663], [-2.419, 11.2294, 2.2459], [-12.7468, 8.5003, -2.27], [-5.1798, 11.2014, 2.2225], [-9.9862, 8.4898, -2.0536], [-1.3386, 3.3545, -0.0009], [-6.2441, 9.9403, -4.522], [-13.8494, 3.2805, 0.0049], [-8.9325, 9.7746, -4.5176], [-7.5832, 7.4907, -3.6391], [-7.5464, 12.3112, -8.0717], [-7.5987, 7.4, -0.9793], [-7.6736, 12.2355, -5.377], [-6.2123, 7.9587, -6.7581], [-8.9447, 11.8441, -2.5195], [-8.954, 7.9401, -6.7701], [-6.2342, 11.8194, -2.1634], [-12.6705, 6.7096, 0.0042], [-10.0557, 6.1243, 4.5472], [-10.0835, 6.1586, -0.0828], [-5.1568, 12.8599, -4.5298], [-3.839, 10.6125, -3.4076], [-11.7536, 9.1988, 1.3095], [-3.8309, 10.8735, -0.7412], [-11.3337, 8.5334, 4.2324], [-9.9878, 4.614, 2.2432], [-5.1753, 1.9697, -2.2402], [-12.7305, 4.6897, 2.1697], [-2.4012, 1.9643, -2.2101], [-12.6988, 0.0197, -0.0068], [-10.0431, 0.0115, 4.4934], [-10.034, -0.1032, -0.0054], [-5.1255, 6.6726, -4.49], [-3.8528, 4.2926, -3.748], [-11.3487, 2.4441, 0.8734], [-3.8085, 4.145, -0.9817], [-11.3872, 2.4941, 3.5605], [-10.0788, 11.2395, 2.261], [-5.1783, 8.4971, -2.2034], [-12.8149, 11.3773, 2.3577], [-2.4218, 8.499, -2.2079], [-9.3194, 8.3392, 0.9057], [-8.8458, 10.4989, -0.2059], [-7.6801, 10.1029, 2.2185], [-7.5765, -3.5402, 6.774], [-7.5687, 3.5648, 2.249], [-7.6055, 3.0123, 6.7612], [-3.8123, 6.8464, 2.2446], [-11.3821, 12.8729, -2.2691], [-7.5626, 16.7094, -6.749], [-7.5993, 3.018, -2.2722], [-3.8029, 0.2864, 2.2247], [-11.3996, 6.2904, -2.2844], [-7.5944, 10.1481, -6.7702], [-7.5629, 9.6124, -2.2932], [-11.2599, 6.8992, 2.2545], [-3.7975, 12.9069, -2.2761], [-11.3717, 0.3411, 2.2511], [-3.8, 6.3242, -2.2441]]}}}, "along b": {"the hops in one period of r²SCAN's route, each in some orientation and sense": [8, 3, 1, 2], "limiting hop": {"r²SCAN": 8, "PBEsol": 8, "RPBE": 8}, "energies and rates": "the same as along a", "log10 of the defect's own diffusion coefficient at 300 °C, in cm²/s": {"r²SCAN": -8.3, "PBEsol": -7.8, "RPBE": -7.3}}, "along c": {"the hops in one period of r²SCAN's route, each in some orientation and sense": [3, 3], "limiting hop": {"r²SCAN": 3, "PBEsol": 3, "RPBE": 3}, "migration barrier, eV": {"r²SCAN": 0.49, "PBEsol": 0.4, "RPBE": 0.35, "spread": "0.14 eV, or 34% of their mean size"}, "activation energy, with its formation, eV": {"r²SCAN": 1.78, "PBEsol": 1.75, "RPBE": 1.74, "spread": "0.04 eV, or 2% of their mean size"}, "r²SCAN migration volume": 3.6, "rates": {"r²SCAN unstable mode, i THz": 2.5, "r²SCAN Vineyard prefactor from form 1, in the fixed cell, THz": 1.8, "modes too soft to be harmonic, which count as 1.0 THz, with a slightly unstable one negative": [0.4], "prefactor with thermal expansion, as used, THz": 5.2, "log10 of the passages over one such saddle each way, per second, over the number of defects in the lowest form": {"100 °C": {"r²SCAN": 6.0, "PBEsol": 7.3, "RPBE": 7.9, "spread": 1.9}, "300 °C": {"r²SCAN": 8.4, "PBEsol": 9.2, "RPBE": 9.6, "spread": 1.2}, "400 °C": {"r²SCAN": 9.0, "PBEsol": 9.7, "RPBE": 10.1, "spread": 1.1}}}, "log10 of the defect's own diffusion coefficient at 300 °C, in cm²/s": {"r²SCAN": -6.2, "PBEsol": -5.4, "RPBE": -4.9}, "limiting saddle, in r²SCAN": {"moving atoms": [{"element": "Al", "off the straight line": 0.32, "neighbours": {"Al": "1 at 2.43, 1 at 2.51, 1 at 2.57, 1 at 2.64, 1 at 2.72, 1 at 2.78, 1 at 2.80, 1 at 3.11", "Re": "1 at 2.64, 1 at 2.74"}}, {"element": "Al", "off the straight line": 0.32, "neighbours": {"Al": "1 at 2.43, 1 at 2.51, 1 at 2.57, 1 at 2.64, 1 at 2.72, 1 at 2.78, 1 at 2.80, 1 at 3.11", "Re": "1 at 2.64, 1 at 2.74"}}, {"element": "Al", "off the straight line": 0.18, "neighbours": {"Al": "1 at 2.51, 3 at 2.62, 1 at 2.65, 1 at 2.77, 1 at 2.79, 1 at 3.12, 1 at 3.14", "Re": "1 at 2.58"}}, {"element": "Al", "off the straight line": 0.18, "neighbours": {"Al": "1 at 2.51, 3 at 2.62, 1 at 2.65, 1 at 2.77, 1 at 2.79, 1 at 3.12, 1 at 3.14", "Re": "1 at 2.58"}}, {"element": "Al", "off the straight line": 0.04, "neighbours": {"Al": "1 at 2.49, 1 at 2.63, 1 at 2.70, 3 at 2.75, 1 at 3.04, 1 at 3.08, 2 at 3.17", "Re": "1 at 2.57"}}], "structure": {"elements, in order": "Al97Re16", "positions": [[-8.9188, 9.8368, -0.0037], [-6.2976, -3.3844, 4.5484], [-6.2675, 9.7722, -0.0074], [-8.9375, -3.3033, 4.5038], [-7.5849, 7.4361, 5.4468], [-7.5045, 12.1934, 0.8362], [-7.536, -5.6755, 8.1263], [-7.597, -0.862, 3.5421], [-6.2142, 7.9466, 2.2396], [-8.958, -1.3627, 6.7528], [-8.9637, 7.9267, 2.2411], [-6.2181, -1.3647, 6.7825], [-8.9188, 3.3095, 0.0044], [-6.2501, 3.2667, 4.4942], [-6.2673, 3.3741, 0.0082], [-8.9172, 3.2928, 4.4864], [-7.5689, 0.8634, 5.3872], [-7.5974, 5.7323, 0.9422], [-7.5751, 0.8603, 8.0778], [-7.6022, 5.6984, 3.625], [-6.2153, 1.3814, 2.1804], [-8.9093, 5.2546, 6.6523], [-8.9444, 1.3682, 2.2268], [-6.1868, 5.1957, 6.7612], [-5.1119, 6.5727, 0.0004], [-10.039, 13.189, -4.4745], [-2.4671, 6.5734, 0.0004], [-5.1261, 6.6346, 4.5174], [-11.3744, 10.8221, -3.6712], [-3.8201, 9.0839, 0.913], [-11.3637, 10.7129, -0.947], [-3.7709, 8.9751, 3.63], [-2.358, 4.7955, 2.3945], [-12.7297, 1.937, -2.2234], [-5.1566, 4.6946, 2.3129], [-9.9971, 1.9347, -2.2318], [-1.2981, 9.7634, 0.0106], [-6.2978, 3.3844, -4.5476], [-13.8266, 9.8551, -0.0187], [-8.9376, 3.3022, -4.503], [-7.5968, 14.0071, -3.5403], [-7.5364, 18.8215, -8.1254], [-7.5043, 0.9531, -0.8344], [-7.585, 5.7099, -5.4459], [-6.2182, 14.5107, -6.7823], [-8.9636, 5.2194, -2.2404], [-8.9581, 14.5086, -6.7516], [-6.2141, 5.1992, -2.2391], [-4.8009, 1.1947, -0.2268], [-10.0497, 6.4679, -4.518], [-2.3726, 0.0004, 0.0004], [-5.16, -0.008, 4.5059], [-11.4303, 4.172, -3.5964], [-3.5064, 2.7079, 1.3004], [-11.3718, 4.1582, -0.9036], [-3.7874, 2.2254, 3.8698], [-2.4196, 11.2214, 2.244], [-12.7499, 8.5153, -2.2778], [-4.8008, 11.9515, 0.2274], [-10.0121, 8.5015, -2.2872], [-1.2982, 3.3811, -0.0096], [-6.2501, 9.8793, -4.4935], [-13.8264, 3.2913, 0.0193], [-8.9168, 9.8528, -4.486], [-7.6017, 7.4474, -3.624], [-7.5755, 12.2854, -8.0775], [-7.5971, 7.4138, -0.9413], [-7.5692, 12.283, -5.387], [-6.1867, 7.95, -6.7608], [-8.9445, 11.7772, -2.2265], [-8.9093, 7.8915, -6.6522], [-6.2153, 11.7646, -2.1794], [-12.7069, 6.573, 0.0003], [-10.05, 6.6784, 4.5187], [-10.0519, 6.5732, 0.0002], [-5.16, 13.1535, -4.5054], [-3.7875, 10.92, -3.8682], [-11.3719, 8.9883, 0.9044], [-3.5058, 10.4381, -1.2992], [-11.4308, 8.9739, 3.5973], [-10.0124, 4.6446, 2.2873], [-5.1635, 1.9941, -2.638], [-12.7499, 4.6309, 2.2781], [-2.4195, 1.9247, -2.2432], [-12.6828, -0.0003, 0.0004], [-10.0391, -0.0426, 4.4754], [-10.021, -0.0004, 0.0003], [-5.126, 6.5114, -4.5167], [-3.7706, 4.171, -3.6294], [-11.3635, 2.4324, 0.9468], [-3.8198, 4.0619, -0.912], [-11.3746, 2.3245, 3.6707], [-9.9971, 11.2111, 2.2333], [-5.1563, 8.4514, -2.3118], [-12.73, 11.209, 2.2243], [-2.3581, 8.3502, -2.3937], [-5.1635, 11.1519, 2.6384], [-7.5874, -3.5603, 6.7682], [-7.5809, 3.5818, 2.2628], [-7.5975, 3.0075, 6.7404], [-3.7977, 6.8957, 2.2503], [-11.3658, 12.8825, -2.2393], [-7.5877, 16.7063, -6.7673], [-7.6061, 3.0371, -2.2803], [-3.8075, 0.2971, 2.1687], [-11.3874, 6.3002, -2.2535], [-7.597, 10.1386, -6.7397], [-7.5806, 9.5641, -2.2622], [-11.3874, 6.8461, 2.2539], [-3.8074, 12.8489, -2.1679], [-11.3656, 0.2632, 2.24], [-3.7977, 6.25, -2.2495], [-7.6058, 10.1088, 2.2811]]}}}}, "for reference, copper's vacancy, calculated alike": {"migration barrier, eV": {"r²SCAN": 0.81, "PBEsol": 0.82, "RPBE": 0.69}, "activation energy, with its formation, eV": {"r²SCAN": 1.96, "PBEsol": 2.07, "RPBE": 1.68}}, "run_times": ["r²SCAN relaxation of the crystal, and its stresses in each functional, in our DFT code (14 atoms): 154 s on 16 vCPUs (Intel Xeon).", "r²SCAN relaxation in our DFT code, 2 runs (112 to 113 atoms): 28 to 78 s each on 16 vCPUs (AMD EPYC, Intel Xeon).", "r²SCAN single point, with a search for lower electronic states, in our DFT code, 3 runs (112 to 113 atoms): 16 to 26 s each on one H100.", "PBEsol single point, with a search for lower electronic states, in our DFT code, 2 runs (112 to 113 atoms): 12 to 13 s each on one H100.", "RPBE single point, with a search for lower electronic states, in our DFT code, 4 runs (112 to 113 atoms): 12 to 43 s each on one H100.", "r²SCAN vibrations in our DFT code, 2 runs (112 atoms): 17 s each on one H100.", "search for forms and paths on a learned potential (113 atoms): 6,726 s on 16 vCPUs (AMD EPYC).", "r²SCAN single points on proposed structures in our DFT code, 6 runs (113 atoms): 22 to 165 s each on 16 vCPUs (AMD EPYC, Intel Xeon 6975P-C).", "r²SCAN relaxation in our DFT code, 8 runs (113 atoms): 8 to 21 s each on one H100.", "r²SCAN climbing-image elastic band in our DFT code, 15 runs (113 atoms): 17 to 33 s each on one H100.", "r²SCAN climbing-image elastic band in our DFT code, 2 runs (113 atoms): 223 to 241 s each on 16 vCPUs (AMD EPYC 9R45).", "r²SCAN single point, with a search for lower electronic states, in our DFT code, 12 runs (113 atoms): 222 to 601 s each on 16 vCPUs (AMD EPYC, AMD EPYC 9755, Intel Xeon, Intel Xeon 6975P-C).", "PBEsol single point, with a search for lower electronic states, in our DFT code, 13 runs (113 atoms): 64 to 240 s each on 16 vCPUs (AMD EPYC, AMD EPYC 9755, Intel Xeon).", "RPBE single point, with a search for lower electronic states, in our DFT code, 11 runs (113 atoms): 88 to 257 s each on 16 vCPUs (AMD EPYC, Intel Xeon, Intel Xeon 6975P-C).", "r²SCAN vibrations, for some of the atoms, in our DFT code, 7 runs (113 atoms): 58 to 70 s each on one H100.", "r²SCAN vibrations, for some of the atoms, in our DFT code, 18 runs (113 atoms): 1,237 to 4,455 s each on 16 vCPUs (AMD EPYC, AMD EPYC 9755, AMD EPYC 9R45, Intel Xeon, Intel Xeon 6975P-C, Intel Xeon Platinum 8375C).", "search for forms and paths on a learned potential (113 atoms): 3,169 s on 32 vCPUs (AMD EPYC).", "r²SCAN single points on proposed structures in our DFT code (113 atoms): 13 s on one H100."]}